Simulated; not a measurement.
{"property": "wetting of a surface by a metal: the energies of its first pseudomorphic layers", "metal": "Nb", "substrate": "Mg(0001)", "series": ["Whole layers on Mg(0001), by the metal", "Whole layers of Nb, by the substrate"], "slab": "The slab was cut from the bulk crystal, and its lowest 2 atoms are held. Its cell has 8 atoms.", "method": "Plane-wave PAW DFT, with a dipole correction, a 15×15 k-mesh and 0.15 eV of Gaussian smearing, from which the energies are extrapolated to none. r²SCAN+rVV10 (cutoff 450 eV) chose the structures. PBEsol (420 eV), rev-vdW-DF2 (420 eV) and RPBE (420 eV) relaxed those again wherever they give a value, with no wider search. Each of these has its own lattice constant, with r²SCAN+rVV10's c/a. In the DFT code each final energy had a search for lower electronic states with collinear spins, which doesn't try every magnetic order. There is no spin–orbit, zero-point or thermal term, and no vibrations were calculated. The free atom is in each method's lowest state, which needn't be the real atom's.", "search": "Each layer has one atom in the face's smallest cell. It was relaxed from each deep hollow of the best stack so far. Each method then relaxed the best again from a shifted start with no symmetry, while the other places may be saddles. The buried layer began as the first, with its atom and the substrate's top one swapped. The face's smallest cell allows nothing with a longer period, such as a slightly denser or looser layer, a dislocation, a ripple, or an alloy or antiferromagnetic order within a layer, any of which could lie lower. The clean face is unreconstructed too, which favours wetting where the real one reconstructs.", "definitions": "A layer's energy is the best stack's with it less the best without it, for each atom, over the unstrained bulk metal. If the first is negative, a whole layer is lower than large islands on this bare surface, so the metal wets it in equilibrium. If it's positive, this pseudomorphic layer alone doesn't wet.", "known_errors": "This method missed our own mark against measurements. In r²SCAN+rVV10 the first layer's sign gave the observed growth in 29 of 35 pairs, and wrongly said 'wets' in 1 and 'does not wet' in 5, while guessing that metals alone are wetted gets 29. Most of the latter misses are cobalt's. Real growth needn't be in equilibrium, and no nitride or carbide was among those pairs. On twelve of their own faces, metals' layers, which should be zero, were within 0.04 eV of it (about 1% of their cohesive energies). The smallest cell can hold a layer that isn't stable. Growing a stack layer by layer can miss a lower one. ", "doubts": ["Some of these results are doubtful; see the notes after them."], "layers'_energies_over_the_bulk_metal_eV": {"layer 1": {"r²SCAN+rVV10": 1.8, "PBEsol": 1.9, "rev-vdW-DF2": 1.85, "RPBE": 1.69}, "layer 2": {"r²SCAN+rVV10": -0.2, "PBEsol": -0.31, "rev-vdW-DF2": -0.3, "RPBE": -0.32}, "layer 3": {"r²SCAN+rVV10": 0.2, "PBEsol": 0.23, "rev-vdW-DF2": 0.23, "RPBE": 0.24}}, "agreement_on_the_sign": {"layer 1": "all 4 methods agree", "layer 2": "all 4 methods agree", "layer 3": "all 4 methods agree"}, "first_layer's_change_of_the_surface_energy_J_per_m2": {"r²SCAN+rVV10": 3.3, "PBEsol": 3.48, "rev-vdW-DF2": 3.36, "RPBE": 3.01}, "first_layer's_binding_against_free_atoms_eV": {"r²SCAN+rVV10": 4.96, "PBEsol": 5.81, "rev-vdW-DF2": 5.5, "RPBE": 4.69}, "first_layer_buried_under_the_substrate's_top_layer_over_lying_on_it_eV": {"r²SCAN+rVV10": -0.72, "PBEsol": -0.76, "rev-vdW-DF2": -0.75, "RPBE": -0.66}, "free_atom's_unpaired_electrons": {"r²SCAN+rVV10": 5.0, "PBEsol": 5.0, "rev-vdW-DF2": 5.0, "RPBE": 5.0}, "bulk_metal_cohesive_energy_eV": {"r²SCAN+rVV10": 6.76, "PBEsol": 7.7, "rev-vdW-DF2": 7.34, "RPBE": 6.39}, "in_r²SCAN+rVV10": {"surface_cell_ang": [[3.177, 0.0], [1.588, 2.751]], "bulk_metal": "bcc, with a = 3.294 Å", "principal_strains_of_the_layers_percent": {"against its own bcc (110)": [18.1, -3.5], "against fcc (111) at the same volume per atom": [8.3, 8.3]}, "clean_slab": {"work_function_eV": 3.81}, "with 1 layer": {"neighbours_beneath_from_the_first_layer_up": ["3 Mg at 3.00 Å, and straight above Mg at a depth of 4.97 Å"], "top_layer's_other_places_over_this_one_eV": {"3 Mg at 3.01 Å": 0.03}, "Hirshfeld_moments_from_the_first_layer_up_muB": [1.56], "top_layer's_d_band_centre_within_-10_to_8_eV_of_the_Fermi_level_eV": 0.54, "work_function_eV": 4.39, "atoms_ang": ["Mg 0.000 0.000 2.000", "Mg 3.177 1.834 4.570", "Mg 0.000 0.000 7.130", "Mg 3.177 1.834 9.684", "Mg 0.000 0.000 12.238", "Mg 3.177 1.834 14.788", "Mg 0.000 0.000 17.347", "Mg 3.177 1.834 19.946", "Nb 4.765 2.751 22.321"]}, "with 2 layers": {"neighbours_beneath_from_the_first_layer_up": ["2 Mg at 3.04 Å and 1 Mg at 3.12 Å, and straight above Mg at a depth of 5.04 Å", "2 Nb at 2.57 Å"], "top_layer's_other_places_over_this_one_eV": {"3 Nb at 2.61 Å, and straight above Mg at a depth of 4.35 Å": 0.28}, "Hirshfeld_moments_from_the_first_layer_up_muB": [-0.02, 0.6], "top_layer's_d_band_centre_within_-10_to_8_eV_of_the_Fermi_level_eV": 1.0, "work_function_eV": 4.19, "atoms_ang": ["Mg 0.000 0.000 2.000", "Mg 3.177 1.834 4.570", "Mg 0.002 0.001 7.134", "Mg 3.181 1.837 9.692", "Mg 0.005 0.003 12.254", "Mg 3.181 1.837 14.809", "Mg 0.000 0.001 17.366", "Mg 3.164 1.828 19.947", "Nb 4.830 2.790 22.409", "Nb 7.201 4.158 24.432"]}, "with 3 layers": {"neighbours_beneath_from_the_first_layer_up": ["2 Mg at 3.05 Å and 1 Mg at 3.06 Å, and straight above Mg at a depth of 5.01 Å", "1 Nb at 2.66 Å and 1 Nb at 2.67 Å", "2 Nb at 2.61 Å, and straight above Nb at a depth of 4.21 Å"], "top_layer's_other_places_over_this_one_eV": {"3 Nb at 2.70 Å, and straight above Mg at a depth of 6.48 Å": 0.33, "1 Nb at 2.48 Å": 0.43}, "Hirshfeld_moments_from_the_first_layer_up_muB": [0.05, -0.03, 0.7], "top_layer's_d_band_centre_within_-10_to_8_eV_of_the_Fermi_level_eV": 0.87, "work_function_eV": 4.15, "atoms_ang": ["Mg 0.000 0.000 2.000", "Mg 3.177 1.834 4.570", "Mg 0.000 0.000 7.129", "Mg 3.178 1.835 9.680", "Mg 0.000 0.000 12.233", "Mg 3.176 1.834 14.778", "Mg -0.010 -0.006 17.326", "Mg 3.157 1.823 19.899", "Nb 4.754 2.745 22.336", "Nb 7.114 4.107 24.476", "Nb 9.488 5.478 26.548"]}, "with the buried layer": {"top_atoms_ang": ["Mg 3.177 1.834 14.791", "Mg 0.000 0.000 17.368", "Nb 3.177 1.834 19.783", "Mg 4.765 2.751 22.176"]}}, "notes_on_the_results": {"doubts": ["The program questioned the state or energy of the free atom in PBEsol (fractionally_occupied_shell) and the free atom in rev-vdW-DF2 (fractionally_occupied_shell)."]}, "run_times": ["r²SCAN+rVV10 relaxation of a bulk metal in the DFT code, 2 runs (1 to 2 atoms): 10 to 15 s each on 8 vCPUs (AMD EPYC).", "r²SCAN+rVV10 relaxation of a clean slab (8 atoms): 35 s on 16 vCPUs (AMD EPYC).", "r²SCAN+rVV10 relaxation of whole layers, with the search for lower states, in the DFT code, 11 runs (9 to 11 atoms): 216 to 609 s each on 8 vCPUs (AMD EPYC).", "r²SCAN+rVV10 relaxation of whole layers from a shifted start, with no symmetry, in the DFT code, 4 runs (9 to 11 atoms): 75 to 229 s each on 8 vCPUs (AMD EPYC).", "PBEsol relaxation of a bulk metal in the DFT code, 2 runs (1 to 2 atoms): 7 to 8 s each on 8 vCPUs (AMD EPYC).", "PBEsol relaxation of a clean slab (8 atoms): 5 s on 16 vCPUs (AMD EPYC).", "PBEsol relaxation of whole layers, with the search for lower states, in the DFT code, 4 runs (9 to 11 atoms): 42 to 202 s each on 8 vCPUs (AMD EPYC).", "PBEsol relaxation of whole layers from a shifted start, with no symmetry, in the DFT code, 4 runs (9 to 11 atoms): 40 to 100 s each on 8 vCPUs (AMD EPYC).", "rev-vdW-DF2 relaxation of a bulk metal in the DFT code, 2 runs (1 to 2 atoms): 9 to 13 s each on 8 vCPUs (AMD EPYC).", "rev-vdW-DF2 relaxation of a clean slab (8 atoms): 8 s on 16 vCPUs (AMD EPYC).", "rev-vdW-DF2 relaxation of whole layers, with the search for lower states, in the DFT code, 4 runs (9 to 11 atoms): 100 to 248 s each on 8 vCPUs (AMD EPYC).", "rev-vdW-DF2 relaxation of whole layers from a shifted start, with no symmetry, in the DFT code, 4 runs (9 to 11 atoms): 39 to 110 s each on 8 vCPUs (AMD EPYC).", "RPBE relaxation of a bulk metal in the DFT code, 2 runs (1 to 2 atoms): 7 to 8 s each on 8 vCPUs (AMD EPYC).", "RPBE relaxation of a clean slab (8 atoms): 5 s on 16 vCPUs (AMD EPYC).", "RPBE relaxation of whole layers, with the search for lower states, in the DFT code, 4 runs (9 to 11 atoms): 89 to 209 s each on 8 vCPUs (AMD EPYC).", "RPBE relaxation of whole layers from a shifted start, with no symmetry, in the DFT code, 4 runs (9 to 11 atoms): 56 to 120 s each on 8 vCPUs (AMD EPYC, Intel Xeon).", "r²SCAN+rVV10 single point of a clean slab, with the search for lower states, in the DFT code (8 atoms): 29 s on 16 vCPUs (AMD EPYC).", "r²SCAN+rVV10 states of a free atom in the DFT code (1 atoms): 89 s on 8 vCPUs (AMD EPYC).", "PBEsol single point of a clean slab, with the search for lower states, in the DFT code (8 atoms): 26 s on 16 vCPUs (AMD EPYC).", "PBEsol states of a free atom in the DFT code (1 atoms): 28 s on 8 vCPUs (AMD EPYC).", "rev-vdW-DF2 single point of a clean slab, with the search for lower states, in the DFT code (8 atoms): 26 s on 16 vCPUs (AMD EPYC).", "rev-vdW-DF2 states of a free atom in the DFT code (1 atoms): 267 s on 8 vCPUs (AMD EPYC).", "RPBE single point of a clean slab, with the search for lower states, in the DFT code (8 atoms): 23 s on 16 vCPUs (AMD EPYC).", "RPBE states of a free atom in the DFT code (1 atoms): 17 s on 8 vCPUs (AMD EPYC)."]}